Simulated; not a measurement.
{"material": "I4/mmm TaNi₂(110) on P6₃/mmc TlInS₂(0001)", "family": "metals on semiconductors and insulators", "design": {"substrate": "TlInS2", "film": "TaNi2", "fit": 1}, "method": "One abrupt interface between two stoichiometric slabs in vacuum, at 0 K, with the film strained to the substrate. Indices are on the axes of each space group's standard setting. Each crystal was relaxed beforehand in r²SCAN+rVV10 in VASP. The learned potential PET-MAD ranked its faces and endings, and with D3 chose the arrangement, and but for magnetic metals and some other magnets set the film's thinning and inner displacements and each slab's far face, which DFT holds as they are. r²SCAN+rVV10 in our DFT code (PAW, 480 eV, dipole correction) relaxed up to 6 Å on each side of the interface, and the same atoms of each slab alone, for up to three pairs of endings. The values are those of the pair with the highest work of separation less the cost of its two cuts, which is the potential's less what the bare slabs gain in DFT. Band edges are those of the unstrained bulk crystals in HSE06, plus any spin–orbit shift from r²SCAN in VASP, lined up by the atoms' potentials in each slab's middle, and followed to the interface along any field there.", "check_against_measurements": {"summary": "The barriers were compared with published measurements on 249 pairs, whatever face was measured and with a pair's two barriers related by its measured gap, and were 0.45 eV off for electrons and 0.53 for holes (root mean square), with the largest misses on wide gaps. Their differences between two substrates under one metal beat predicting none, though for electrons only narrowly without the gaps of over 5 eV, but those between two metals on one substrate didn't: they were 0.44 eV off against 0.38, though 70% of those measured at 0.2 eV or more had the right sign. The works were compared with those of 62 pairs, mostly from liquid drops on ceramics or glass and then raised by 28% (the median by which the solid metals' calculated surface energies exceed their liquids' measured surface tensions), and were 0.76 J/m² too high on average, most of all on nitrides, SiC and diamond, and their differences were worse than predicting none (1.04 against 0.54 J/m²). The dipole is unchecked. Where two metals' barriers were calculated to differ by 0.65 eV or more, the measured difference was typically a third of that, so a ranking of metals is the calculation's, and may not hold in real contacts. The 25 electron barriers that were calculated at 0.6 eV or less, with 1.5 eV or more for holes, were 0.5 eV too low on average. About a fifth of the library was added after this comparison: most of its magnets, ordered alloys and semimetals, every crystal of over 24 atoms, and those with Pr, Nd or a noble gas. Eleven electron barriers with those metals, seven of them Cr's, were then 0.77 eV off, or 0.43 without Cr on BN, which was 2.2 eV too low. Three more were stopped unfinished.", "properties": {"electron barrier": {"bar": "missed, with an error in a change of substrate of 0.63 eV, against a bar of 0.40 and 1.31 for predicting no change", "least_change_taken_as_resolved": "0.65 eV"}, "hole barrier": {"bar": "missed, with an error in a change of substrate of 0.80 eV, against a bar of 0.40 and 1.71 for predicting no change", "least_change_taken_as_resolved": "0.8 eV"}}, "failed": {"a barrier's change between two metals on one substrate": "an error of 0.44 eV, against a bar of 0.40 and 0.38 for predicting no change", "work of separation": "an error in a change of 1.04 J/m², against a bar of 0.45 and 0.54 for predicting no change"}}, "known_limit": "Against measurements of liquid metals on crystals with a gap, this method's works of separation did worse than predicting no change. They are those of ideal, clean faces, and can be many times the measured ones, above all on diamond, SiC and nitrides.", "warnings": ["Spin–orbit coupling may close or invert TlInS₂'s gap, which these edges don't allow for, so they may be out by a few tenths of an eV.", "Nothing tests how far the two crystals would react in time, or whether this interface could be grown. Other faces, endings or oxygen contents can give very different values."], "caution": "Some of these results are doubtful; see the notes after them.", "substrate": {"formula": "TlInS2", "space_group": "P6_3/mmc", "lattice_lengths_A": [3.842, 3.842, 14.867], "face": "(0001)", "cells_in_the_ending": 2, "outer_planes_before_relaxing": "Tl, S₂ at 2.3 Å", "on_the_relaxed_bare_face": "each element's outermost atom lies at a depth of 0.0 Å for Tl, 1.9 Å for S and 3.3 Å for In", "hse06_gap_eV": 0.78, "r2scan_rvv10_gap_without_spin_orbit_coupling_eV": 0.55, "spin_orbit_coupling_included": true, "bare_ionisation_energy_eV": 4.32, "bare_electron_affinity_eV": 3.54}, "film": {"formula": "TaNi2", "space_group": "I4/mmm", "lattice_lengths_A": [3.135, 3.135, 7.807], "face": "(110)", "cells_in_the_ending": 1, "outer_planes_before_relaxing": "TaNi₂, TaNi₂ at 2.2 Å", "on_the_relaxed_bare_face": "each element's outermost atom lies at a depth of 0.0 Å for Ta and 0.1 Å for Ni", "note": "The lattice lengths are the unstrained crystal's, and the bare levels the strained film's.", "bare_work_function_eV": 4.91}, "fit": "3 cells of TaNi₂(110) on 4 of TlInS₂(0001), with [3-31] along [11-20], in 51.1 Å² and 102 atoms; the film is strained by +0.1% and −1.6% in the plane and +0.8% along its normal", "values": {"electron_barrier_eV": -0.15, "hole_barrier_eV": 0.93, "work_of_separation_J_per_m2": 0.81, "shortest_distance_across_A": 2.64, "interface_dipole_eV": 1.52}, "standard_errors": {"electron_barrier_eV": 0.2, "hole_barrier_eV": 0.2, "interface_dipole_eV": 0.2}, "definitions": {"electron_barrier_eV": "The substrate's conduction edge less the Fermi level.", "hole_barrier_eV": "The Fermi level less the substrate's valence edge.", "work_of_separation_J_per_m2": "The energy to part the interface into two relaxed slabs, with the film still strained.", "shortest_distance_across_A": "The shortest distance between an atom of the substrate and one of the film.", "interface_dipole_eV": "How far joining raises the film's levels against the substrate's, from where a common vacuum level puts them.", "standard_errors": "Rough allowances for tied endings, a field in a slab, charge in r²SCAN's bands or a semimetal's gap on the k-mesh. They aren't statistical, and leave out the method's own error."}, "search": ["the learned potential PET-MAD, with D3's dispersion, relaxed 32 placings, and has a work of separation of 0.87 J/m² for this one", "TlInS₂(0001) is made neutral by a partly filled outer plane, and ends, before relaxing and in 2 cells of its face, in Tl, S₂ at 2.3 Å", "TaNi₂ ends, before relaxing and in one cell of its face, in TaNi₂, TaNi₂ at 2.2 Å"], "other_endings": [], "bonding": "shortest distance across 2.64 Å (Ni–Tl, the film's atom first); contacts within 1.17 times their covalent radii and 0.7 Å of both atoms' shortest: Ni–Tl 7.8 per nm² at 2.64–2.73 Å, Ta–Tl 7.8 per nm² at 3.10–3.28 Å", "structure": {"cell_A": [[-7.684, 0.0, 0.0], [3.842, -6.655, 0.0], [0.0, 0.0, 48.0]], "symbols": "Tl S S In In S S Tl Tl S S In In S S Tl Tl S S In In S S Tl Tl S S In In S S Tl Tl S S In In S S Tl Tl S S In In S S Tl Ta Ni Ni Ta Ni Ni Ta Ni Ni Ta Ni Ni Ta Ni Ni Ta Ni Ni Ta Ni Ni Ta Ni Ni Ta Ni Ni Ta Ni Ni Ta Ni Ni Ta Ni Ni Ta Ni Ni Ta Ni Ni Ta Ni Ni Ta Ni Ni Ta Ni Ni Ta Ni Ni", "substrate_atoms": 48, "positions_from_the_learned_potential_A": [[-1.89, -5.52, 6.59], [-1.94, -1.12, 8.57], [-3.83, -4.43, 8.53], [1.9, -3.34, 9.99], [-1.9, -3.32, 9.99], [0.02, -2.21, 11.43], [-1.94, -5.56, 11.43], [-1.92, -1.11, 13.71], [-3.84, -4.44, 13.71], [0.0, -2.22, 15.98], [-1.92, -5.55, 15.98], [-5.76, -3.33, 17.42], [-1.92, -3.33, 17.42], [-1.92, -1.11, 18.87], [-3.84, -4.44, 18.87], [0.0, -2.22, 21.14], [-1.92, -5.55, 21.14], [-1.94, -1.12, 23.49], [-3.84, -4.41, 23.51], [1.89, -3.34, 24.94], [-1.9, -3.32, 24.86], [-0.0, -2.21, 26.37], [-1.92, -5.54, 26.37], [-3.86, -4.5, 28.07], [-3.81, -2.2, 6.59], [-0.02, -4.44, 8.57], [-5.75, -1.1, 8.53], [-0.02, -0.01, 9.99], [0.02, -6.64, 9.99], [1.94, -5.53, 11.43], [-3.86, -2.23, 11.43], [0.0, -4.44, 13.71], [-5.76, -1.11, 13.71], [1.92, -5.55, 15.98], [-3.84, -2.22, 15.98], [0.0, 0.0, 17.42], [-3.84, 0.0, 17.42], [0.0, -4.44, 18.87], [-5.76, -1.11, 18.87], [1.92, -5.55, 21.14], [-3.84, -2.22, 21.14], [-0.0, -4.43, 23.46], [-5.75, -1.11, 23.51], [-0.02, -0.01, 24.91], [0.01, -6.63, 24.85], [1.92, -5.54, 26.37], [-3.87, -2.23, 26.5], [-5.82, -1.08, 28.07], [-5.58, -3.22, 41.41], [-4.29, -5.45, 41.35], [-3.03, -3.2, 41.35], [-3.66, -2.11, 39.21], [-2.38, -4.35, 39.23], [-4.96, -4.32, 39.23], [-5.58, -3.22, 36.99], [-4.3, -5.45, 36.99], [-3.02, -3.21, 36.99], [-3.69, -2.13, 34.76], [-2.42, -4.35, 34.74], [-4.99, -4.35, 34.79], [-5.59, -3.22, 32.57], [-4.29, -5.45, 32.57], [-3.03, -3.21, 32.48], [-3.65, -2.11, 30.32], [-2.36, -4.35, 30.34], [-4.97, -4.32, 30.43], [-1.74, -5.44, 41.41], [-4.29, -1.02, 41.35], [0.82, -5.42, 41.35], [0.18, -4.33, 39.21], [1.46, -6.57, 39.23], [-1.11, -6.54, 39.23], [-1.74, -5.44, 36.99], [-4.3, -1.01, 36.99], [0.82, -5.43, 36.99], [0.15, -4.35, 34.77], [1.42, -6.57, 34.77], [-1.14, -6.58, 34.75], [-1.74, -5.44, 32.53], [-4.3, -1.02, 32.49], [0.81, -5.42, 32.54], [0.17, -4.33, 30.36], [1.46, -6.58, 30.41], [-1.11, -6.52, 30.35], [-1.74, -1.0, 41.41], [-0.45, -3.24, 41.35], [-6.87, -0.98, 41.35], [-3.66, -6.55, 39.21], [-6.22, -2.13, 39.23], [-1.11, -2.1, 39.23], [-1.74, -1.0, 36.99], [-0.45, -3.23, 36.99], [-6.86, -0.99, 36.99], [-3.69, -6.56, 34.78], [-6.26, -2.14, 34.79], [-1.14, -2.14, 34.78], [-1.75, -1.01, 32.56], [-0.45, -3.24, 32.54], [-6.87, -0.99, 32.57], [-3.69, -6.56, 30.4], [-6.23, -2.14, 30.43], [-1.13, -2.1, 30.41]], "relaxed_positions_A": [[-1.89, -5.52, 6.59], [-1.94, -1.12, 8.57], [-3.83, -4.43, 8.53], [1.9, -3.34, 9.99], [-1.9, -3.32, 9.99], [0.02, -2.21, 11.43], [-1.94, -5.56, 11.43], [-1.92, -1.11, 13.71], [-3.84, -4.44, 13.71], [0.0, -2.22, 15.98], [-1.92, -5.55, 15.98], [-5.76, -3.33, 17.42], [-1.92, -3.33, 17.42], [-1.92, -1.11, 18.87], [-3.84, -4.44, 18.87], [0.0, -2.22, 21.14], [-1.92, -5.55, 21.14], [-1.93, -1.11, 23.43], [-3.82, -4.4, 23.43], [1.92, -3.33, 24.88], [-1.88, -3.31, 24.83], [0.03, -2.19, 26.29], [-1.91, -5.53, 26.29], [-3.86, -4.51, 28.08], [-3.81, -2.2, 6.59], [-0.02, -4.44, 8.57], [-5.75, -1.1, 8.53], [-0.02, -0.01, 9.99], [0.02, -6.64, 9.99], [1.94, -5.53, 11.43], [-3.86, -2.23, 11.43], [0.0, -4.44, 13.71], [-5.76, -1.11, 13.71], [1.92, -5.55, 15.98], [-3.84, -2.22, 15.98], [0.0, 0.0, 17.42], [-3.84, 0.0, 17.42], [0.0, -4.44, 18.87], [-5.76, -1.11, 18.87], [1.92, -5.55, 21.14], [-3.84, -2.22, 21.14], [0.02, -4.43, 23.39], [-5.73, -1.11, 23.43], [0.0, 0.0, 24.85], [0.03, -6.63, 24.83], [1.96, -5.53, 26.29], [-3.86, -2.22, 26.44], [-5.84, -1.08, 28.08], [-5.61, -3.23, 41.45], [-4.32, -5.47, 41.39], [-3.05, -3.22, 41.39], [-3.69, -2.13, 39.25], [-2.41, -4.37, 39.27], [-4.98, -4.33, 39.27], [-5.61, -3.24, 37.03], [-4.32, -5.46, 37.03], [-3.05, -3.23, 37.03], [-3.69, -2.13, 34.79], [-2.42, -4.34, 34.77], [-4.97, -4.36, 34.81], [-5.6, -3.23, 32.6], [-4.31, -5.46, 32.57], [-3.05, -3.22, 32.49], [-3.66, -2.11, 30.31], [-2.4, -4.37, 30.39], [-4.99, -4.34, 30.46], [-1.77, -5.45, 41.45], [-4.32, -1.03, 41.39], [0.79, -5.44, 41.39], [0.15, -4.35, 39.25], [1.44, -6.58, 39.27], [-1.14, -6.55, 39.27], [-1.76, -5.46, 37.03], [-4.32, -1.03, 37.03], [0.8, -5.45, 37.03], [0.15, -4.35, 34.82], [1.43, -6.56, 34.81], [-1.13, -6.58, 34.77], [-1.76, -5.45, 32.56], [-4.31, -1.03, 32.49], [0.8, -5.43, 32.57], [0.14, -4.35, 30.36], [1.42, -6.57, 30.48], [-1.14, -6.55, 30.39], [-1.77, -1.02, 41.45], [-0.47, -3.25, 41.39], [-6.9, -1.0, 41.39], [-3.69, -6.57, 39.25], [-6.25, -2.15, 39.27], [-1.14, -2.12, 39.27], [-1.76, -1.02, 37.03], [-0.48, -3.25, 37.03], [-6.89, -1.01, 37.03], [-3.69, -6.56, 34.81], [-6.26, -2.12, 34.81], [-1.12, -2.14, 34.81], [-1.77, -1.02, 32.59], [-0.46, -3.25, 32.57], [-6.89, -1.0, 32.57], [-3.74, -6.59, 30.38], [-6.26, -2.15, 30.46], [-1.14, -2.14, 30.48]], "largest_force_eV_per_A": 0.016}, "notes_on_the_results": {"warnings": ["TlInS₂'s bare levels, and so the dipole, are those of its partly filled plane, and may be far from a real surface's. So may the line-up, where the crystals hardly bond.", "The Fermi level has reached r²SCAN's own conduction band, whose carriers hold it back, so the barriers are less sure. The edges are read just behind the relaxed atoms.", "A negative barrier's size isn't reliable, since the edges were corrected after the charge had settled, and the k-mesh misses the band's extremum. It means that there is little or no barrier, and that the other is about the gap."]}, "run_times": ["structure search with the learned potential PET-MAD and D3 (102 atoms): 161 s on 16 vCPUs (Intel Xeon).", "r²SCAN+rVV10 potentials and edges of a bulk crystal in our DFT code (8 atoms): 5 s on 16 vCPUs (AMD EPYC).", "HSE06 band edges of a bulk crystal in our DFT code (8 atoms): 12 s on 16 vCPUs (AMD EPYC).", "r²SCAN+rVV10 relaxation of a slab in our DFT code, 3 runs (48 to 102 atoms): 164 to 821 s each on 16 vCPUs (Intel Xeon).", "r²SCAN+rVV10 single point of a slab in our DFT code (102 atoms): 200 s on 60 vCPUs (AMD EPYC).", "r²SCAN+rVV10 single point of a slab in our DFT code, 2 runs (48 to 54 atoms): 71 to 135 s each on 16 vCPUs (Intel Xeon)."]}